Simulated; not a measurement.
{"material": "Fm-3m K₂O(111) on P-42₁m BaTe₃(100)", "family": "junctions of semiconductors and insulators", "design": {"substrate": "BaTe3", "film": "K2O", "fit": 1}, "method": "One abrupt interface between two stoichiometric slabs in vacuum, at 0 K, with the film strained to the substrate. Indices are on the axes of each space group's standard setting. Each crystal was relaxed beforehand in r²SCAN+rVV10 in VASP. The learned potential PET-MAD ranked its faces and endings, and with D3 chose the arrangement, and but for magnetic metals and some other magnets set the film's thinning and inner displacements and each slab's far face, which DFT holds as they are. r²SCAN+rVV10 in our DFT code (PAW, 480 eV, dipole correction) relaxed up to 6 Å on each side of the interface, and the same atoms of each slab alone, for up to three pairs of endings. The values are those of the pair with the highest work of separation less the cost of its two cuts, which is the potential's less what the bare slabs gain in DFT. Band edges are those of the unstrained bulk crystals in HSE06, plus any spin–orbit shift from r²SCAN in VASP, lined up by the atoms' potentials in each slab's middle, and followed to the interface along any field there.", "check_against_measurements": {"summary": "The valence offsets were compared with published measurements on 103 pairs, whatever face was measured, and the conduction offsets on 40, many of them derived from measured gaps. They were 0.91 and 0.93 eV off (root mean square). Half of the valence offsets were within 0.38 eV, but 19 missed by over 1 eV, and the worst by 3.9 eV. Sorted afterwards, those with a face that is said to be made neutral by a partly filled plane, or with a warning of a field, did no better than predicting no change, and those with a gap of over 6 eV were about 1.2 eV off. The work and the dipole are unchecked. About a fifth of the library was added after this comparison: most of its magnets, ordered alloys and semimetals, every crystal of over 24 atoms, and those with Pr, Nd or a noble gas.", "properties": {"valence offset": {"bar": "missed, with a mean error in a change of 0.92 eV, against a bar of 0.35 and 1.76 for predicting no change", "least_change_taken_as_resolved": "0.95 eV"}, "conduction offset": {"bar": "missed, with a mean error in a change of 0.70 eV, against a bar of 0.35 and 1.42 for predicting no change", "least_change_taken_as_resolved": "0.95 eV"}}}, "known_limit": "Our DFT code often warns that a k-mesh, which is shifted off Γ, lacks the crystal's symmetry. For 107 bulk crystals with that warning, the HSE06 gaps were within 0.1 eV of VASP's. Its effect on the slabs is untested.", "warnings": ["Nothing tests how far the two crystals would react in time, or whether this interface could be grown. Other faces, endings or oxygen contents can give very different values."], "caution": "Some of these results are doubtful; see the notes after them.", "substrate": {"formula": "BaTe3", "space_group": "P-42_1m", "lattice_lengths_A": [7.971, 7.971, 4.426], "face": "(100)", "cells_in_the_ending": 1, "outer_planes_before_relaxing": "Te, BaTe at 1.6 Å", "on_the_relaxed_bare_face": "each element's outermost atom lies at a depth of 0.0 Å for Te and 2.0 Å for Ba", "hse06_gap_eV": 1.38, "r2scan_rvv10_gap_without_spin_orbit_coupling_eV": 1.07, "spin_orbit_coupling_included": true, "bare_ionisation_energy_eV": 5.68, "bare_electron_affinity_eV": 4.3}, "film": {"formula": "K2O", "space_group": "Fm-3m", "lattice_lengths_A": [6.331, 6.331, 6.331], "face": "(111)", "cells_in_the_ending": 1, "outer_planes_before_relaxing": "K, O at 0.9 Å, K at 1.8 Å", "on_the_relaxed_bare_face": "each element's outermost atom lies at a depth of 0.0 Å for K and 1.0 Å for O", "note": "The lattice lengths are the unstrained crystal's, and the bare levels the strained film's.", "hse06_gap_eV": 3.22, "r2scan_rvv10_gap_without_spin_orbit_coupling_eV": 2.21, "spin_orbit_coupling_included": false, "bare_ionisation_energy_eV": 2.82, "bare_electron_affinity_eV": -0.39}, "fit": "2 cells of K₂O(111) on 1 of BaTe₃(100), with [10-1] along [001], in 35.3 Å² and 54 atoms; the film is strained by +2.8% and −1.1% in the plane and −0.7% along its normal", "values": {"valence_offset_eV": 0.58, "conduction_offset_eV": 2.42, "work_of_separation_J_per_m2": 0.34, "shortest_distance_across_A": 3.5, "interface_dipole_eV": -2.28, "alignment": "staggered (type II), with the lower conduction edge in BaTe₃ and the higher valence edge in K₂O"}, "standard_errors": {"valence_offset_eV": 0.2, "conduction_offset_eV": 0.2, "interface_dipole_eV": 0.2}, "definitions": {"valence_offset_eV": "The film's valence edge less the substrate's.", "conduction_offset_eV": "The film's conduction edge less the substrate's.", "work_of_separation_J_per_m2": "The energy to part the interface into two relaxed slabs, with the film still strained.", "shortest_distance_across_A": "The shortest distance between an atom of the substrate and one of the film.", "interface_dipole_eV": "How far joining raises the film's levels against the substrate's, from where a common vacuum level puts them.", "standard_errors": "Rough allowances for tied endings, a field in a slab, charge in r²SCAN's bands or a semimetal's gap on the k-mesh. They aren't statistical, and leave out the method's own error."}, "search": ["the learned potential PET-MAD, with D3's dispersion, relaxed 32 placings, and has a work of separation of 0.53 J/m² for this one", "BaTe₃ ends, before relaxing and in one cell of its face, in Te, BaTe at 1.6 Å", "K₂O ends, before relaxing and in one cell of its face, in K, O at 0.9 Å, K at 1.8 Å"], "other_endings": [], "bonding": "shortest distance across 3.50 Å (K–Te, the film's atom first); contacts within 1.17 times their covalent radii and 0.7 Å of both atoms' shortest: K–Te 11.3 per nm² at 3.50–3.89 Å", "structure": {"cell_A": [[4.426, 0.0, 0.0], [0.0, 7.971, 0.0], [0.0, 0.0, 56.0]], "symbols": "Te Ba Te Te Te Ba Te Te Te Ba Te Te Te Ba Te Te Te Ba Te Te Te Ba Te Te K O K K O K K O K K O K K O K K O K K O K K O K K O K K O K", "substrate_atoms": 24, "positions_from_the_learned_potential_A": [[2.18, 1.98, 6.82], [0.0, 3.97, 8.82], [3.93, 0.34, 8.26], [2.25, 6.57, 9.89], [2.22, 2.36, 10.95], [0.0, 0.0, 12.5], [0.54, 3.99, 12.5], [2.2, 5.59, 14.1], [2.23, 1.6, 14.88], [0.0, 3.99, 16.49], [3.89, 0.0, 16.49], [2.23, 6.37, 18.09], [2.2, 2.38, 18.87], [0.0, 0.0, 20.47], [0.54, 3.99, 20.47], [2.2, 5.59, 22.07], [2.23, 1.6, 22.86], [0.0, 3.99, 24.46], [3.89, 0.0, 24.46], [2.22, 6.31, 26.02], [2.18, 2.61, 27.2], [4.42, 7.93, 28.07], [0.55, 4.35, 28.81], [2.22, 6.17, 30.21], [1.99, 0.93, 49.18], [4.2, 2.22, 48.14], [4.2, 7.54, 47.24], [4.2, 2.19, 45.43], [4.2, 7.49, 44.53], [1.98, 0.84, 43.64], [4.2, 7.47, 41.82], [1.98, 0.84, 40.92], [4.2, 2.17, 40.01], [1.98, 0.83, 38.19], [4.2, 2.16, 37.37], [4.2, 7.43, 36.39], [4.19, 2.09, 34.63], [4.18, 7.53, 33.79], [1.95, 0.82, 32.66], [4.2, 4.91, 49.18], [1.99, 6.2, 48.14], [1.99, 3.56, 47.24], [1.98, 6.17, 45.43], [1.99, 3.51, 44.53], [4.2, 4.82, 43.64], [1.98, 3.49, 41.82], [4.2, 4.82, 40.92], [1.98, 6.15, 40.01], [4.2, 4.82, 38.19], [1.98, 6.13, 37.35], [1.98, 3.51, 36.4], [2.0, 6.08, 34.39], [2.0, 3.37, 33.78], [4.28, 4.51, 32.53]], "relaxed_positions_A": [[2.18, 1.98, 6.82], [0.0, 3.97, 8.82], [3.93, 0.34, 8.26], [2.25, 6.57, 9.89], [2.22, 2.36, 10.95], [0.0, 0.0, 12.5], [0.54, 3.99, 12.5], [2.2, 5.59, 14.1], [2.23, 1.6, 14.88], [0.0, 3.99, 16.49], [3.89, 0.0, 16.49], [2.23, 6.37, 18.09], [2.2, 2.38, 18.87], [0.0, 0.0, 20.47], [0.54, 3.99, 20.47], [2.2, 5.59, 22.07], [2.23, 1.6, 22.86], [0.0, 3.99, 24.46], [3.89, 0.0, 24.46], [2.23, 6.34, 26.01], [2.19, 2.61, 27.11], [4.43, 7.98, 28.11], [0.57, 4.37, 28.73], [2.23, 6.15, 30.2], [1.99, 0.92, 49.18], [4.2, 2.21, 48.14], [4.21, 7.53, 47.25], [4.2, 2.18, 45.43], [4.2, 7.48, 44.53], [1.99, 0.83, 43.65], [4.2, 7.47, 41.83], [1.99, 0.83, 40.92], [4.2, 2.16, 40.02], [1.99, 0.82, 38.2], [4.2, 2.15, 37.34], [4.2, 7.42, 36.38], [4.2, 2.09, 34.63], [4.18, 7.5, 33.74], [1.96, 0.81, 32.66], [4.2, 4.9, 49.18], [1.99, 6.19, 48.14], [1.99, 3.55, 47.25], [1.99, 6.16, 45.43], [1.99, 3.5, 44.53], [4.2, 4.81, 43.65], [1.99, 3.48, 41.83], [4.2, 4.81, 40.92], [1.99, 6.14, 40.02], [4.2, 4.81, 38.2], [1.99, 6.12, 37.3], [1.99, 3.5, 36.4], [2.0, 6.07, 34.39], [2.0, 3.38, 33.76], [4.27, 4.53, 32.54]], "largest_force_eV_per_A": 0.017}, "notes_on_the_results": {"warnings": ["In r²SCAN's narrower gaps the two crystals' bands overlap, so charge that passes between them may make the offsets too small.", "In the joined cell, through much of the slab of BaTe₃, some distances between neighbours have changed by about 0.3 Å beyond any strain, so it may no longer have the structure that is named."]}, "run_times": ["structure search with the learned potential PET-MAD and D3 (54 atoms): 114 s on 16 vCPUs (AMD EPYC).", "r²SCAN+rVV10 potentials and edges of a bulk crystal in our DFT code, 2 runs (3 to 8 atoms): 6 to 8 s each on 16 vCPUs (AMD EPYC).", "HSE06 band edges of a bulk crystal in our DFT code, 2 runs (3 to 8 atoms): 5 to 32 s each on 16 vCPUs (AMD EPYC, Intel Xeon).", "r²SCAN+rVV10 relaxation of a slab in our DFT code, 3 runs (24 to 54 atoms): 28 to 254 s each on 16 vCPUs (AMD EPYC, Intel Xeon).", "r²SCAN+rVV10 single point of a slab in our DFT code, 3 runs (24 to 54 atoms): 30 to 255 s each on 16 vCPUs (AMD EPYC, Intel Xeon)."]}